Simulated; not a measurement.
{"series": "A film of a wurtzite-type crystal (0001), 8 cation planes thick, at the polar bulk's lattice, between Al(111) electrodes, polarised upwards, with one N moved from the film's outermost layer into the electrode at the top face", "what_changes": "the film", "about": "These values are gathered from the members' own records, and the series may have further members that aren't given here. A pair of members is compared in the methods that have both. The methods disagree on it if two put it in opposite orders, each by more than any stated margin, and it's otherwise too close to tell if one is within that margin. Signs are counted likewise. A percentage is null where the mean size is within the margin. Agreement between methods doesn't show that they're right.", "quantities": [{"quantity": "the energy to make the defect, in eV", "methods_and_checks": ["Each is a shorted, periodic stack at 0 K, relaxed in r²SCAN+rVV10 in VASP from one domain, with interfaces that the learned potential PET-MAD proposed. The other methods are single points on that structure. The electrodes are strained onto the film, by amounts and in cells that can differ between members. An alloy is one ordered arrangement. A stack with an electrode of pure Fe, Co or Ni has collinear spin, and any other has no spin, even if it's magnetic. A defect can trade electrons with the electrodes, and a charged one is then a sheet of charge, which can cost more than a dilute one would. These energies have no measured values to be checked against. Faces of nearly the same energy can have very different barriers, and the search can miss a lower one. Between HfO₂, Hf₀.₅Zr₀.₅O₂ and ZrO₂ on one electrode, beyond the usual shift between those films, 30% of the barriers differed by over 0.25 eV (14% of their mean), and the worst by 2.5 eV, which can reverse the change on switching. So such a difference may come from the face that was found, and not from the film or electrode."], "members": [{"member": "AlN", "note": "There is one in 58 Å², and the emptied site is 16.8 Å above the bottom cation plane and the atom is 21.6 Å above the bottom cation plane. Its cell has 58 Å², with an electrode strained by up to 3%. It has doubts on a distorted electrode.", "r²SCAN+rVV10": 3.88, "PBEsol": 3.28, "LDA": 3.29, "RPBE": 3.37}, {"member": "Al₀.₆₇Sc₀.₃₃N", "note": "There is one in 55 Å², and the emptied site is 16.9 Å above the bottom cation plane and the atom is 23.1 Å above the bottom cation plane. Its cell has 55 Å², with an electrode strained by up to 1%. It has doubts on a distorted electrode.", "r²SCAN+rVV10": 2.66, "PBEsol": 2.38, "LDA": 2.3, "RPBE": 2.54}], "agreement": {"margin": 0.05, "all methods": {"on_each_member's_sign": {"agree": 2, "disagree": 0}, "on_each_pair's_order": {"agree": 1, "disagree": 0}}, "PBEsol against r²SCAN+rVV10": {"on_each_member's_sign": {"agree": 2, "disagree": 0}, "on_each_pair's_order": {"agree": 1, "disagree": 0}, "mean_difference": -0.44, "mean_absolute_difference_as_percent_of_the_mean_size": 13.5, "mean_absolute_difference_in_changes_between_members_as_percent_of_their_mean_size": 26.2}, "LDA against r²SCAN+rVV10": {"on_each_member's_sign": {"agree": 2, "disagree": 0}, "on_each_pair's_order": {"agree": 1, "disagree": 0}, "mean_difference": -0.475, "mean_absolute_difference_as_percent_of_the_mean_size": 14.5, "mean_absolute_difference_in_changes_between_members_as_percent_of_their_mean_size": 18.9}, "RPBE against r²SCAN+rVV10": {"on_each_member's_sign": {"agree": 2, "disagree": 0}, "on_each_pair's_order": {"agree": 1, "disagree": 0}, "mean_difference": -0.315, "mean_absolute_difference_as_percent_of_the_mean_size": 9.6, "mean_absolute_difference_in_changes_between_members_as_percent_of_their_mean_size": 32.0}}}]}